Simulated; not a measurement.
{"series": "Thermal ALD from MoCp(CO)2(NO) and O2", "what_changes": "the film or its face", "about": "These values are gathered from the members' own records, and the series may have further members that aren't given here. A pair of members is compared in the methods that have both. The methods disagree on it if two put it in opposite orders, each by more than any stated margin, and it's otherwise too close to tell if one is within that margin. Signs are counted likewise. A percentage is null where the mean size is within the margin. Agreement between methods doesn't show that they're right.", "quantities": [{"quantity": "the lowest temperature at which the film grows, limited or not, in K", "methods_and_checks": ["Our own mean-field simulations of thermal ALD on one face of the film, every 25 °C from 50 to 650 °C, with rate constants from plane-wave DFT: rev-vdW-DF2's structures and vibrations, and each functional's single points. Doses are 10 Pa of the precursor for 2 s and 100 Pa of each co-reactant for 10 s. optB88-vdW is close kin to rev-vdW-DF2, and RPBE has no dispersion, which can give a molecule a false barrier to landing. The model has only the film's own surface and buries free carbon only where a quantity says so, so it can miss the decomposition that ends a real window. It assumes that by-products never return, so that an uphill cycle can run, that a dose of Si or B limits itself, and that just one layer of a compound film can react in a cycle, and mixes freely. It also assumes that H and a co-reactant's own species don't crowd the precursor's, though in DFT's layers they do. Many windows rest on that, so a note gives rev-vdW-DF2's value with shared crowding where it differs. Each cycle has its own list of steps, whose choice can change a carbon-bearing precursor's growth hundreds of times, and decide whether there is any. A full layer can jam, since a step's products need their whole size in it, which can give a false lack of growth. Growth can be very sensitive to those sizes: making one residue 7% smaller cut one cycle's a hundredfold, and giving fragments that differ only in H their own sizes, in place of one, moved some onsets by over 200 K, in several functionals alike. Growth counts as the film's where it's near its composition, the precursor doesn't go on depositing with its residues, and no one foreign solid stays favoured, with over one atom a nm² of its foreign elements on the face, through all the doses (in unlimited growth, the precursor's) of the last cycle, or of most of the last ones where they swing. One usually is after some dose, so a real film may be impure. Growth doesn't count as self-limited where a longer dose of the precursor, or of a co-reactant with Al or Zn, was found to raise the deposit steeply, to several layers. All four functionals put every checked deposition from a halide, a carbonyl or RuO4 too far uphill, by about half of its enthalpy's mean size, so a lack of growth, or etching, may be false even where they agree. This model missed our pass mark against published processes (70% of each outcome right, and temperatures within 50 K, better than guessing their median and 75% in order). So did an earlier version, whose cases guided its changes. It ran at its own doses, on flat faces, and is fitted to no case, but wasn't built blind to any. Growth counted, self-limited or not, at any temperature that the paper tried, unless one foreign solid stayed favoured. The figures are rev-vdW-DF2's. Its new cases are too few for a pass. Of 6 processes that grew the metal, it grew it in 3, but all of those are just old cases with one more dose. In 6 that grew an oxide or a nitride, it grew no metal, but nothing else either. For 7 precursors, its temperatures of decomposition were a mean 219 K from the published ones (42% of the absolute temperature; +162 K with its sign), or 120 K (23%; +40 K) if their carbon can become graphite, against 85 K for guessing their median. Many of the published ones are only upper bounds, and one is disputed. On the old cases, which are no test of the changes, it grew the metal in 19 of the 24 that did (RPBE in 4, and rev-vdW-DF2 in 2 if every adsorbate crowds every other), and wrongly in 3 of the 11 that didn't. It was off by 78 K (16%; +58 K) in 18 lowest reported temperatures of growth, against 47 K for guessing, and by 267 K (50%; +255 K) in 8 of decomposition, or 126 K (24%; +37 K) with graphite, against 86 K. Temperatures outside 50 to 650 °C count as those ends, and without graphite 9 of the 15 precursors didn't decompose below 650 °C. Most of the processes that grew the metal burn the ligands of Ru, Rh or Ir, and none confirms the model's growth from a chloride, or of a silicide or an aluminide. The model also missed our pass mark on published processes for Co, Cu, Ni, Pt, W and four nitrides, with no silicide or aluminide among them. They were listed beforehand, but the model was then changed after runs on closely related cycles, and a few weren't calculated. In rev-vdW-DF2 it grew the metal in 13 of 15 that did (7 if every adsorbate crowds every other, and 4 in RPBE), though two of those were only a Cu precursor's own decomposition. The count stayed at 13 until more of nitrogen's steps were added, which made it 14, but that came after these results had been seen, so the gain is no test. It grew the metal in just 2 of 12 more that had been set aside as poorer tests. It grew a conducting nitride in 2 of 10 that did, and only from 450 °C. Of 28 that gave an oxide, another nitride or nothing, it wrongly grew the conductor in 11 (4 with that crowding), and nothing in 14. With O₂ or O₃ as the only co-reactant, all 12 processes of Co, Cu, Ni and W really gave oxides, but it gave the metal in 7. It was off by a mean 122 K (23% of the absolute temperature; +89 K with its sign) in 11 lowest reported temperatures of growth, most of all on the nitrides, against 79 K for guessing their median. In 11 temperatures of decomposition, many only bounds and none on Cu or Ni, it was off by 264 K (51%; +264 K), or 135 K (26%; +84 K) with graphite, against 66 K. Those figures count as 650 °C the 2 that didn't grow below that, and the 7 that didn't decompose (1 with graphite)."], "members": [{"member": "Mo(110)", "note": "With shared crowding, none. The cycles already deposit from 548 K in rev-vdW-DF2 (solid MoO2), 573 K in r²SCAN+rVV10 (solid MoO2), 548 K in optB88-vdW (solid MoO2) and 573 K in RPBE (solid Mo4O11), and only the favouring of that solid keeps this from counting. How much of it would form wasn't calculated. With O2 or O3 alone, all 12 checked published processes of Co, Cu, Ni and W gave oxides, which can't grow in these cycles, so the growth of metallic Mo is probably false. The precursor's carbon has no sink in the model's main runs, so any that stays shuts the face, and limits the growth by assumption. A lack of deposition by the precursor alone, or a window's upper end, is therefore no sign that it's stable. In the other limit, if its carbon can also become graphite with no barrier, which may be too easy, the precursor alone first goes on depositing at 575 °C in rev-vdW-DF2. Only bare C atoms and chains become graphite, so any other fragments can jam the face, and delay that by over 100 K. At 275 to 300, 350 and 400 °C in rev-vdW-DF2; 375 to 400 °C in r²SCAN+rVV10; 275 and 325 to 350 °C in optB88-vdW; 325 and 375 °C in RPBE the cycles don't settle, but swing, and their mean is given. Such swings need the model's uniform layer, and may not be real. Near or below the simulated amounts of O*, DFT's layers rebuild the face or react, so their saturation is unsure, and a real face may go on reacting.", "rev-vdW-DF2": 723.0, "r²SCAN+rVV10": 798.0, "optB88-vdW": 748.0, "RPBE": 748.0}, {"member": "Mo(111)", "note": "With shared crowding, none. The cycles already deposit from 573 K in rev-vdW-DF2 (solid MoO2), 573 K in r²SCAN+rVV10 (solid MoO2), 573 K in optB88-vdW (solid MoO2) and 623 K in RPBE (solid Mo4O11), and only the favouring of that solid keeps this from counting. How much of it would form wasn't calculated. At 375 °C rev-vdW-DF2 favours solid C after MoCp(CO)2(NO), by 0.74 eV an atom; and MoO2 after O2, by 1.53 eV an atom. The model keeps such atoms on top, for another dose to remove, so a real film may be less pure, or that solid. With O2 or O3 alone, all 12 checked published processes of Co, Cu, Ni and W gave oxides, which can't grow in these cycles, so the growth of metallic Mo is probably false. As the precursor lands, a ligand already lets go of much of its hold on the metal, so its binding includes that, and its first barriers aren't those of the whole molecule. Whether a search finds such a form is partly chance, and can make similar precursors' binding differ by over 2 eV. The precursor's carbon has no sink in the model's main runs, so any that stays shuts the face, and limits the growth by assumption. A lack of deposition by the precursor alone, or a window's upper end, is therefore no sign that it's stable. In the other limit, if its carbon can also become graphite with no barrier, which may be too easy, the precursor alone first goes on depositing at 300 °C in rev-vdW-DF2. Only bare C atoms and chains become graphite, so any other fragments can jam the face, and delay that by over 100 K. MoO3 leaves as fast as its vapour pressure in the model allows at 625 to 650 °C in rev-vdW-DF2; 350 to 375 °C in RPBE. That rate is an upper bound, and the pressure can be several powers of ten off, so any etching, onset or end of growth there is unsure. Up to 400 °C the film is etched as MoO3 in only some functionals (375 °C in RPBE), so that may be their error. At 375 °C that gas's vapour pressure is about 1e-15 Pa in rev-vdW-DF2, 1e-18 Pa in r²SCAN+rVV10, 1e-16 Pa in optB88-vdW and 1e-4 Pa in RPBE. Near or below the simulated amounts of O*, DFT's layers rebuild the face or react, so their saturation is unsure, and a real face may go on reacting.", "rev-vdW-DF2": 598.0, "r²SCAN+rVV10": 648.0, "optB88-vdW": 623.0, "RPBE": 698.0}, {"member": "Mo(321)", "note": "With shared crowding, none. The cycles already deposit from 473 K in rev-vdW-DF2 (solid MoO2), 498 K in r²SCAN+rVV10 (solid MoO2), 548 K in optB88-vdW (solid MoO2) and 523 K in RPBE (solid Mo4O11), and only the favouring of that solid keeps this from counting. How much of it would form wasn't calculated. At 350 °C rev-vdW-DF2 favours solid C after MoCp(CO)2(NO), by 0.80 eV an atom; and MoO2 after O2, by 1.55 eV an atom. The model keeps such atoms on top, for another dose to remove, so a real film may be less pure, or that solid. With O2 or O3 alone, all 12 checked published processes of Co, Cu, Ni and W gave oxides, which can't grow in these cycles, so the growth of metallic Mo is probably false. In the model all sites are alike, and each fragment and top has the best place that was found, so on this face every site can act as the step's edge, and the terraces have no paths of their own. The precursor's carbon has no sink in the model's main runs, so any that stays shuts the face, and limits the growth by assumption. A lack of deposition by the precursor alone, or a window's upper end, is therefore no sign that it's stable. In the other limit, if its carbon can also become graphite with no barrier, which may be too easy, the precursor alone first goes on depositing at 525 °C in rev-vdW-DF2. Only bare C atoms and chains become graphite, so any other fragments can jam the face, and delay that by over 100 K. MoO3 leaves as fast as its vapour pressure in the model allows at 300 to 375 °C in RPBE. That rate is an upper bound, and the pressure can be several powers of ten off, so any etching, onset or end of growth there is unsure. At 250 °C in optB88-vdW, where no growth is given, Mo starts to deposit within 200 more cycles, though perhaps not as the pure film. A functional was run so long at one temperature at most, so growth may start late at others too. At 200 °C in rev-vdW-DF2; 275 °C in optB88-vdW the cycles don't settle, but swing, and their mean is given. Such swings need the model's uniform layer, and may not be real. Near or below the simulated amounts of C*, N* and O*, DFT's layers rebuild the face or react, so their saturation is unsure, and a real face may go on reacting.", "rev-vdW-DF2": 573.0, "r²SCAN+rVV10": 648.0, "optB88-vdW": 598.0, "RPBE": 598.0}], "agreement": {"margin": 25.0, "all methods but RPBE": {"on_each_member's_sign": {"agree": 3, "disagree": 0}, "on_each_pair's_order": {"agree": 2, "disagree": 0, "too_close_to_tell": 1}}, "all methods": {"on_each_member's_sign": {"agree": 3, "disagree": 0}, "on_each_pair's_order": {"agree": 2, "disagree": 0, "too_close_to_tell": 1}}, "r²SCAN+rVV10 against rev-vdW-DF2": {"on_each_member's_sign": {"agree": 3, "disagree": 0}, "on_each_pair's_order": {"agree": 2, "disagree": 0, "too_close_to_tell": 1}, "mean_difference": 66.7, "mean_absolute_difference_as_percent_of_the_mean_size": 10.6, "mean_absolute_difference_in_changes_between_members_as_percent_of_their_mean_size": 16.7}, "optB88-vdW against rev-vdW-DF2": {"on_each_member's_sign": {"agree": 3, "disagree": 0}, "on_each_pair's_order": {"agree": 2, "disagree": 0, "too_close_to_tell": 1}, "mean_difference": 25.0, "mean_absolute_difference_as_percent_of_the_mean_size": 4.0, "mean_absolute_difference_in_changes_between_members_as_percent_of_their_mean_size": 0.0}, "RPBE against rev-vdW-DF2": {"on_each_member's_sign": {"agree": 3, "disagree": 0}, "on_each_pair's_order": {"agree": 2, "disagree": 0, "too_close_to_tell": 1}, "mean_difference": 50.0, "mean_absolute_difference_as_percent_of_the_mean_size": 7.9, "mean_absolute_difference_in_changes_between_members_as_percent_of_their_mean_size": 50.0}}}, {"quantity": "the lowest temperature at which one dose of the precursor by itself leaves a C atom a nm² in broken ligands, in K", "methods_and_checks": ["Our own mean-field simulations of thermal ALD on one face of the film, every 25 °C from 50 to 650 °C, with rate constants from plane-wave DFT: rev-vdW-DF2's structures and vibrations, and each functional's single points. Doses are 10 Pa of the precursor for 2 s and 100 Pa of each co-reactant for 10 s. optB88-vdW is close kin to rev-vdW-DF2, and RPBE has no dispersion, which can give a molecule a false barrier to landing. The model has only the film's own surface and buries free carbon only where a quantity says so, so it can miss the decomposition that ends a real window. It assumes that by-products never return, so that an uphill cycle can run, that a dose of Si or B limits itself, and that just one layer of a compound film can react in a cycle, and mixes freely. It also assumes that H and a co-reactant's own species don't crowd the precursor's, though in DFT's layers they do. Many windows rest on that, so a note gives rev-vdW-DF2's value with shared crowding where it differs. Each cycle has its own list of steps, whose choice can change a carbon-bearing precursor's growth hundreds of times, and decide whether there is any. A full layer can jam, since a step's products need their whole size in it, which can give a false lack of growth. Growth can be very sensitive to those sizes: making one residue 7% smaller cut one cycle's a hundredfold, and giving fragments that differ only in H their own sizes, in place of one, moved some onsets by over 200 K, in several functionals alike. Growth counts as the film's where it's near its composition, the precursor doesn't go on depositing with its residues, and no one foreign solid stays favoured, with over one atom a nm² of its foreign elements on the face, through all the doses (in unlimited growth, the precursor's) of the last cycle, or of most of the last ones where they swing. One usually is after some dose, so a real film may be impure. Growth doesn't count as self-limited where a longer dose of the precursor, or of a co-reactant with Al or Zn, was found to raise the deposit steeply, to several layers. All four functionals put every checked deposition from a halide, a carbonyl or RuO4 too far uphill, by about half of its enthalpy's mean size, so a lack of growth, or etching, may be false even where they agree. This model missed our pass mark against published processes (70% of each outcome right, and temperatures within 50 K, better than guessing their median and 75% in order). So did an earlier version, whose cases guided its changes. It ran at its own doses, on flat faces, and is fitted to no case, but wasn't built blind to any. Growth counted, self-limited or not, at any temperature that the paper tried, unless one foreign solid stayed favoured. The figures are rev-vdW-DF2's. Its new cases are too few for a pass. Of 6 processes that grew the metal, it grew it in 3, but all of those are just old cases with one more dose. In 6 that grew an oxide or a nitride, it grew no metal, but nothing else either. For 7 precursors, its temperatures of decomposition were a mean 219 K from the published ones (42% of the absolute temperature; +162 K with its sign), or 120 K (23%; +40 K) if their carbon can become graphite, against 85 K for guessing their median. Many of the published ones are only upper bounds, and one is disputed. On the old cases, which are no test of the changes, it grew the metal in 19 of the 24 that did (RPBE in 4, and rev-vdW-DF2 in 2 if every adsorbate crowds every other), and wrongly in 3 of the 11 that didn't. It was off by 78 K (16%; +58 K) in 18 lowest reported temperatures of growth, against 47 K for guessing, and by 267 K (50%; +255 K) in 8 of decomposition, or 126 K (24%; +37 K) with graphite, against 86 K. Temperatures outside 50 to 650 °C count as those ends, and without graphite 9 of the 15 precursors didn't decompose below 650 °C. Most of the processes that grew the metal burn the ligands of Ru, Rh or Ir, and none confirms the model's growth from a chloride, or of a silicide or an aluminide. The model also missed our pass mark on published processes for Co, Cu, Ni, Pt, W and four nitrides, with no silicide or aluminide among them. They were listed beforehand, but the model was then changed after runs on closely related cycles, and a few weren't calculated. In rev-vdW-DF2 it grew the metal in 13 of 15 that did (7 if every adsorbate crowds every other, and 4 in RPBE), though two of those were only a Cu precursor's own decomposition. The count stayed at 13 until more of nitrogen's steps were added, which made it 14, but that came after these results had been seen, so the gain is no test. It grew the metal in just 2 of 12 more that had been set aside as poorer tests. It grew a conducting nitride in 2 of 10 that did, and only from 450 °C. Of 28 that gave an oxide, another nitride or nothing, it wrongly grew the conductor in 11 (4 with that crowding), and nothing in 14. With O₂ or O₃ as the only co-reactant, all 12 processes of Co, Cu, Ni and W really gave oxides, but it gave the metal in 7. It was off by a mean 122 K (23% of the absolute temperature; +89 K with its sign) in 11 lowest reported temperatures of growth, most of all on the nitrides, against 79 K for guessing their median. In 11 temperatures of decomposition, many only bounds and none on Cu or Ni, it was off by 264 K (51%; +264 K), or 135 K (26%; +84 K) with graphite, against 66 K. Those figures count as 650 °C the 2 that didn't grow below that, and the 7 that didn't decompose (1 with graphite)."], "members": [{"member": "Mo(110)", "note": "With shared crowding, 698 K. The precursor's carbon has no sink in the model's main runs, so any that stays shuts the face, and limits the growth by assumption. A lack of deposition by the precursor alone, or a window's upper end, is therefore no sign that it's stable. In the other limit, if its carbon can also become graphite with no barrier, which may be too easy, the precursor alone first goes on depositing at 575 °C in rev-vdW-DF2. Only bare C atoms and chains become graphite, so any other fragments can jam the face, and delay that by over 100 K. Near or below the simulated amounts of O*, DFT's layers rebuild the face or react, so their saturation is unsure, and a real face may go on reacting.", "rev-vdW-DF2": 673.0, "r²SCAN+rVV10": 723.0, "optB88-vdW": 698.0, "RPBE": 648.0}, {"member": "Mo(111)", "note": "With shared crowding, 398 K. As the precursor lands, a ligand already lets go of much of its hold on the metal, so its binding includes that, and its first barriers aren't those of the whole molecule. Whether a search finds such a form is partly chance, and can make similar precursors' binding differ by over 2 eV. The precursor's carbon has no sink in the model's main runs, so any that stays shuts the face, and limits the growth by assumption. A lack of deposition by the precursor alone, or a window's upper end, is therefore no sign that it's stable. In the other limit, if its carbon can also become graphite with no barrier, which may be too easy, the precursor alone first goes on depositing at 300 °C in rev-vdW-DF2. Only bare C atoms and chains become graphite, so any other fragments can jam the face, and delay that by over 100 K. Near or below the simulated amounts of O*, DFT's layers rebuild the face or react, so their saturation is unsure, and a real face may go on reacting.", "rev-vdW-DF2": 373.0, "r²SCAN+rVV10": 398.0, "optB88-vdW": 398.0, "RPBE": 423.0}, {"member": "Mo(321)", "note": "Perhaps lower in rev-vdW-DF2, r²SCAN+rVV10 and optB88-vdW. In the model all sites are alike, and each fragment and top has the best place that was found, so on this face every site can act as the step's edge, and the terraces have no paths of their own. The precursor's carbon has no sink in the model's main runs, so any that stays shuts the face, and limits the growth by assumption. A lack of deposition by the precursor alone, or a window's upper end, is therefore no sign that it's stable. In the other limit, if its carbon can also become graphite with no barrier, which may be too easy, the precursor alone first goes on depositing at 525 °C in rev-vdW-DF2. Only bare C atoms and chains become graphite, so any other fragments can jam the face, and delay that by over 100 K. Near or below the simulated amounts of C*, N* and O*, DFT's layers rebuild the face or react, so their saturation is unsure, and a real face may go on reacting.", "rev-vdW-DF2": 323.0, "r²SCAN+rVV10": 323.0, "optB88-vdW": 323.0, "RPBE": 373.0}], "agreement": {"margin": 25.0, "all methods but RPBE": {"on_each_member's_sign": {"agree": 3, "disagree": 0}, "on_each_pair's_order": {"agree": 3, "disagree": 0}}, "all methods": {"on_each_member's_sign": {"agree": 3, "disagree": 0}, "on_each_pair's_order": {"agree": 3, "disagree": 0}}, "r²SCAN+rVV10 against rev-vdW-DF2": {"on_each_member's_sign": {"agree": 3, "disagree": 0}, "on_each_pair's_order": {"agree": 3, "disagree": 0}, "mean_difference": 25.0, "mean_absolute_difference_as_percent_of_the_mean_size": 5.5, "mean_absolute_difference_in_changes_between_members_as_percent_of_their_mean_size": 14.3}, "optB88-vdW against rev-vdW-DF2": {"on_each_member's_sign": {"agree": 3, "disagree": 0}, "on_each_pair's_order": {"agree": 3, "disagree": 0}, "mean_difference": 16.7, "mean_absolute_difference_as_percent_of_the_mean_size": 3.7, "mean_absolute_difference_in_changes_between_members_as_percent_of_their_mean_size": 7.1}, "RPBE against rev-vdW-DF2": {"on_each_member's_sign": {"agree": 3, "disagree": 0}, "on_each_pair's_order": {"agree": 3, "disagree": 0}, "mean_difference": 25.0, "mean_absolute_difference_as_percent_of_the_mean_size": 9.1, "mean_absolute_difference_in_changes_between_members_as_percent_of_their_mean_size": 21.4}}}, {"quantity": "the lowest temperature at which the precursor by itself goes on depositing if its carbon can also become graphite with no barrier, in K", "methods_and_checks": ["Our own mean-field simulations of thermal ALD on one face of the film, every 25 °C from 50 to 650 °C, with rate constants from plane-wave DFT: rev-vdW-DF2's structures and vibrations, and each functional's single points. Doses are 10 Pa of the precursor for 2 s and 100 Pa of each co-reactant for 10 s. optB88-vdW is close kin to rev-vdW-DF2, and RPBE has no dispersion, which can give a molecule a false barrier to landing. The model has only the film's own surface and buries free carbon only where a quantity says so, so it can miss the decomposition that ends a real window. It assumes that by-products never return, so that an uphill cycle can run, that a dose of Si or B limits itself, and that just one layer of a compound film can react in a cycle, and mixes freely. It also assumes that H and a co-reactant's own species don't crowd the precursor's, though in DFT's layers they do. Many windows rest on that, so a note gives rev-vdW-DF2's value with shared crowding where it differs. Each cycle has its own list of steps, whose choice can change a carbon-bearing precursor's growth hundreds of times, and decide whether there is any. A full layer can jam, since a step's products need their whole size in it, which can give a false lack of growth. Growth can be very sensitive to those sizes: making one residue 7% smaller cut one cycle's a hundredfold, and giving fragments that differ only in H their own sizes, in place of one, moved some onsets by over 200 K, in several functionals alike. Growth counts as the film's where it's near its composition, the precursor doesn't go on depositing with its residues, and no one foreign solid stays favoured, with over one atom a nm² of its foreign elements on the face, through all the doses (in unlimited growth, the precursor's) of the last cycle, or of most of the last ones where they swing. One usually is after some dose, so a real film may be impure. Growth doesn't count as self-limited where a longer dose of the precursor, or of a co-reactant with Al or Zn, was found to raise the deposit steeply, to several layers. All four functionals put every checked deposition from a halide, a carbonyl or RuO4 too far uphill, by about half of its enthalpy's mean size, so a lack of growth, or etching, may be false even where they agree. This model missed our pass mark against published processes (70% of each outcome right, and temperatures within 50 K, better than guessing their median and 75% in order). So did an earlier version, whose cases guided its changes. It ran at its own doses, on flat faces, and is fitted to no case, but wasn't built blind to any. Growth counted, self-limited or not, at any temperature that the paper tried, unless one foreign solid stayed favoured. The figures are rev-vdW-DF2's. Its new cases are too few for a pass. Of 6 processes that grew the metal, it grew it in 3, but all of those are just old cases with one more dose. In 6 that grew an oxide or a nitride, it grew no metal, but nothing else either. For 7 precursors, its temperatures of decomposition were a mean 219 K from the published ones (42% of the absolute temperature; +162 K with its sign), or 120 K (23%; +40 K) if their carbon can become graphite, against 85 K for guessing their median. Many of the published ones are only upper bounds, and one is disputed. On the old cases, which are no test of the changes, it grew the metal in 19 of the 24 that did (RPBE in 4, and rev-vdW-DF2 in 2 if every adsorbate crowds every other), and wrongly in 3 of the 11 that didn't. It was off by 78 K (16%; +58 K) in 18 lowest reported temperatures of growth, against 47 K for guessing, and by 267 K (50%; +255 K) in 8 of decomposition, or 126 K (24%; +37 K) with graphite, against 86 K. Temperatures outside 50 to 650 °C count as those ends, and without graphite 9 of the 15 precursors didn't decompose below 650 °C. Most of the processes that grew the metal burn the ligands of Ru, Rh or Ir, and none confirms the model's growth from a chloride, or of a silicide or an aluminide. The model also missed our pass mark on published processes for Co, Cu, Ni, Pt, W and four nitrides, with no silicide or aluminide among them. They were listed beforehand, but the model was then changed after runs on closely related cycles, and a few weren't calculated. In rev-vdW-DF2 it grew the metal in 13 of 15 that did (7 if every adsorbate crowds every other, and 4 in RPBE), though two of those were only a Cu precursor's own decomposition. The count stayed at 13 until more of nitrogen's steps were added, which made it 14, but that came after these results had been seen, so the gain is no test. It grew the metal in just 2 of 12 more that had been set aside as poorer tests. It grew a conducting nitride in 2 of 10 that did, and only from 450 °C. Of 28 that gave an oxide, another nitride or nothing, it wrongly grew the conductor in 11 (4 with that crowding), and nothing in 14. With O₂ or O₃ as the only co-reactant, all 12 processes of Co, Cu, Ni and W really gave oxides, but it gave the metal in 7. It was off by a mean 122 K (23% of the absolute temperature; +89 K with its sign) in 11 lowest reported temperatures of growth, most of all on the nitrides, against 79 K for guessing their median. In 11 temperatures of decomposition, many only bounds and none on Cu or Ni, it was off by 264 K (51%; +264 K), or 135 K (26%; +84 K) with graphite, against 66 K. Those figures count as 650 °C the 2 that didn't grow below that, and the 7 that didn't decompose (1 with graphite)."], "members": [{"member": "Mo(110)", "note": "The precursor's carbon has no sink in the model's main runs, so any that stays shuts the face, and limits the growth by assumption. A lack of deposition by the precursor alone, or a window's upper end, is therefore no sign that it's stable. In the other limit, if its carbon can also become graphite with no barrier, which may be too easy, the precursor alone first goes on depositing at 575 °C in rev-vdW-DF2. Only bare C atoms and chains become graphite, so any other fragments can jam the face, and delay that by over 100 K. Near or below the simulated amounts of O*, DFT's layers rebuild the face or react, so their saturation is unsure, and a real face may go on reacting.", "rev-vdW-DF2": 848.0, "r²SCAN+rVV10": 923.0, "optB88-vdW": 823.0, "RPBE": 873.0}, {"member": "Mo(111)", "note": "With shared crowding, 598 K. As the precursor lands, a ligand already lets go of much of its hold on the metal, so its binding includes that, and its first barriers aren't those of the whole molecule. Whether a search finds such a form is partly chance, and can make similar precursors' binding differ by over 2 eV. The precursor's carbon has no sink in the model's main runs, so any that stays shuts the face, and limits the growth by assumption. A lack of deposition by the precursor alone, or a window's upper end, is therefore no sign that it's stable. In the other limit, if its carbon can also become graphite with no barrier, which may be too easy, the precursor alone first goes on depositing at 300 °C in rev-vdW-DF2. Only bare C atoms and chains become graphite, so any other fragments can jam the face, and delay that by over 100 K. Near or below the simulated amounts of O*, DFT's layers rebuild the face or react, so their saturation is unsure, and a real face may go on reacting.", "rev-vdW-DF2": 573.0, "r²SCAN+rVV10": 598.0, "optB88-vdW": 498.0, "RPBE": 673.0}, {"member": "Mo(321)", "note": "In the model all sites are alike, and each fragment and top has the best place that was found, so on this face every site can act as the step's edge, and the terraces have no paths of their own. The precursor's carbon has no sink in the model's main runs, so any that stays shuts the face, and limits the growth by assumption. A lack of deposition by the precursor alone, or a window's upper end, is therefore no sign that it's stable. In the other limit, if its carbon can also become graphite with no barrier, which may be too easy, the precursor alone first goes on depositing at 525 °C in rev-vdW-DF2. Only bare C atoms and chains become graphite, so any other fragments can jam the face, and delay that by over 100 K. Near or below the simulated amounts of C*, N* and O*, DFT's layers rebuild the face or react, so their saturation is unsure, and a real face may go on reacting.", "rev-vdW-DF2": 798.0, "r²SCAN+rVV10": 873.0, "optB88-vdW": 798.0, "RPBE": 673.0}], "agreement": {"margin": 25.0, "all methods but RPBE": {"on_each_member's_sign": {"agree": 3, "disagree": 0}, "on_each_pair's_order": {"agree": 2, "disagree": 0, "too_close_to_tell": 1}}, "all methods": {"on_each_member's_sign": {"agree": 3, "disagree": 0}, "on_each_pair's_order": {"agree": 1, "disagree": 0, "too_close_to_tell": 2}}, "r²SCAN+rVV10 against rev-vdW-DF2": {"on_each_member's_sign": {"agree": 3, "disagree": 0}, "on_each_pair's_order": {"agree": 3, "disagree": 0}, "mean_difference": 58.3, "mean_absolute_difference_as_percent_of_the_mean_size": 7.9, "mean_absolute_difference_in_changes_between_members_as_percent_of_their_mean_size": 18.2}, "optB88-vdW against rev-vdW-DF2": {"on_each_member's_sign": {"agree": 3, "disagree": 0}, "on_each_pair's_order": {"agree": 2, "disagree": 0, "too_close_to_tell": 1}, "mean_difference": -33.3, "mean_absolute_difference_as_percent_of_the_mean_size": 4.5, "mean_absolute_difference_in_changes_between_members_as_percent_of_their_mean_size": 27.3}, "RPBE against rev-vdW-DF2": {"on_each_member's_sign": {"agree": 3, "disagree": 0}, "on_each_pair's_order": {"agree": 2, "disagree": 0, "too_close_to_tell": 1}, "mean_difference": 0.0, "mean_absolute_difference_as_percent_of_the_mean_size": 11.3, "mean_absolute_difference_in_changes_between_members_as_percent_of_their_mean_size": 81.8}}}, {"quantity": "the width of the film's window of self-limited growth up to 400 °C, in K (25 for each temperature in it)", "methods_and_checks": ["Our own mean-field simulations of thermal ALD on one face of the film, every 25 °C from 50 to 650 °C, with rate constants from plane-wave DFT: rev-vdW-DF2's structures and vibrations, and each functional's single points. Doses are 10 Pa of the precursor for 2 s and 100 Pa of each co-reactant for 10 s. optB88-vdW is close kin to rev-vdW-DF2, and RPBE has no dispersion, which can give a molecule a false barrier to landing. The model has only the film's own surface and buries free carbon only where a quantity says so, so it can miss the decomposition that ends a real window. It assumes that by-products never return, so that an uphill cycle can run, that a dose of Si or B limits itself, and that just one layer of a compound film can react in a cycle, and mixes freely. It also assumes that H and a co-reactant's own species don't crowd the precursor's, though in DFT's layers they do. Many windows rest on that, so a note gives rev-vdW-DF2's value with shared crowding where it differs. Each cycle has its own list of steps, whose choice can change a carbon-bearing precursor's growth hundreds of times, and decide whether there is any. A full layer can jam, since a step's products need their whole size in it, which can give a false lack of growth. Growth can be very sensitive to those sizes: making one residue 7% smaller cut one cycle's a hundredfold, and giving fragments that differ only in H their own sizes, in place of one, moved some onsets by over 200 K, in several functionals alike. Growth counts as the film's where it's near its composition, the precursor doesn't go on depositing with its residues, and no one foreign solid stays favoured, with over one atom a nm² of its foreign elements on the face, through all the doses (in unlimited growth, the precursor's) of the last cycle, or of most of the last ones where they swing. One usually is after some dose, so a real film may be impure. Growth doesn't count as self-limited where a longer dose of the precursor, or of a co-reactant with Al or Zn, was found to raise the deposit steeply, to several layers. All four functionals put every checked deposition from a halide, a carbonyl or RuO4 too far uphill, by about half of its enthalpy's mean size, so a lack of growth, or etching, may be false even where they agree. This model missed our pass mark against published processes (70% of each outcome right, and temperatures within 50 K, better than guessing their median and 75% in order). So did an earlier version, whose cases guided its changes. It ran at its own doses, on flat faces, and is fitted to no case, but wasn't built blind to any. Growth counted, self-limited or not, at any temperature that the paper tried, unless one foreign solid stayed favoured. The figures are rev-vdW-DF2's. Its new cases are too few for a pass. Of 6 processes that grew the metal, it grew it in 3, but all of those are just old cases with one more dose. In 6 that grew an oxide or a nitride, it grew no metal, but nothing else either. For 7 precursors, its temperatures of decomposition were a mean 219 K from the published ones (42% of the absolute temperature; +162 K with its sign), or 120 K (23%; +40 K) if their carbon can become graphite, against 85 K for guessing their median. Many of the published ones are only upper bounds, and one is disputed. On the old cases, which are no test of the changes, it grew the metal in 19 of the 24 that did (RPBE in 4, and rev-vdW-DF2 in 2 if every adsorbate crowds every other), and wrongly in 3 of the 11 that didn't. It was off by 78 K (16%; +58 K) in 18 lowest reported temperatures of growth, against 47 K for guessing, and by 267 K (50%; +255 K) in 8 of decomposition, or 126 K (24%; +37 K) with graphite, against 86 K. Temperatures outside 50 to 650 °C count as those ends, and without graphite 9 of the 15 precursors didn't decompose below 650 °C. Most of the processes that grew the metal burn the ligands of Ru, Rh or Ir, and none confirms the model's growth from a chloride, or of a silicide or an aluminide. The model also missed our pass mark on published processes for Co, Cu, Ni, Pt, W and four nitrides, with no silicide or aluminide among them. They were listed beforehand, but the model was then changed after runs on closely related cycles, and a few weren't calculated. In rev-vdW-DF2 it grew the metal in 13 of 15 that did (7 if every adsorbate crowds every other, and 4 in RPBE), though two of those were only a Cu precursor's own decomposition. The count stayed at 13 until more of nitrogen's steps were added, which made it 14, but that came after these results had been seen, so the gain is no test. It grew the metal in just 2 of 12 more that had been set aside as poorer tests. It grew a conducting nitride in 2 of 10 that did, and only from 450 °C. Of 28 that gave an oxide, another nitride or nothing, it wrongly grew the conductor in 11 (4 with that crowding), and nothing in 14. With O₂ or O₃ as the only co-reactant, all 12 processes of Co, Cu, Ni and W really gave oxides, but it gave the metal in 7. It was off by a mean 122 K (23% of the absolute temperature; +89 K with its sign) in 11 lowest reported temperatures of growth, most of all on the nitrides, against 79 K for guessing their median. In 11 temperatures of decomposition, many only bounds and none on Cu or Ni, it was off by 264 K (51%; +264 K), or 135 K (26%; +84 K) with graphite, against 66 K. Those figures count as 650 °C the 2 that didn't grow below that, and the 7 that didn't decompose (1 with graphite)."], "members": [{"member": "Mo(110)", "note": "With O2 or O3 alone, all 12 checked published processes of Co, Cu, Ni and W gave oxides, which can't grow in these cycles, so the growth of metallic Mo is probably false. The precursor's carbon has no sink in the model's main runs, so any that stays shuts the face, and limits the growth by assumption. A lack of deposition by the precursor alone, or a window's upper end, is therefore no sign that it's stable. In the other limit, if its carbon can also become graphite with no barrier, which may be too easy, the precursor alone first goes on depositing at 575 °C in rev-vdW-DF2. Only bare C atoms and chains become graphite, so any other fragments can jam the face, and delay that by over 100 K. At 275 to 300, 350 and 400 °C in rev-vdW-DF2; 375 to 400 °C in r²SCAN+rVV10; 275 and 325 to 350 °C in optB88-vdW; 325 and 375 °C in RPBE the cycles don't settle, but swing, and their mean is given. Such swings need the model's uniform layer, and may not be real. Near or below the simulated amounts of O*, DFT's layers rebuild the face or react, so their saturation is unsure, and a real face may go on reacting.", "rev-vdW-DF2": 0.0, "r²SCAN+rVV10": 0.0, "optB88-vdW": 0.0, "RPBE": 0.0}, {"member": "Mo(111)", "note": "With shared crowding, 0 K. The precursor's own deposition leaves 50 K of rev-vdW-DF2's window if its carbon can also become graphite with no barrier. At 375 °C rev-vdW-DF2 favours solid C after MoCp(CO)2(NO), by 0.74 eV an atom; and MoO2 after O2, by 1.53 eV an atom. The model keeps such atoms on top, for another dose to remove, so a real film may be less pure, or that solid. With O2 or O3 alone, all 12 checked published processes of Co, Cu, Ni and W gave oxides, which can't grow in these cycles, so the growth of metallic Mo is probably false. As the precursor lands, a ligand already lets go of much of its hold on the metal, so its binding includes that, and its first barriers aren't those of the whole molecule. Whether a search finds such a form is partly chance, and can make similar precursors' binding differ by over 2 eV. The precursor's carbon has no sink in the model's main runs, so any that stays shuts the face, and limits the growth by assumption. A lack of deposition by the precursor alone, or a window's upper end, is therefore no sign that it's stable. In the other limit, if its carbon can also become graphite with no barrier, which may be too easy, the precursor alone first goes on depositing at 300 °C in rev-vdW-DF2. Only bare C atoms and chains become graphite, so any other fragments can jam the face, and delay that by over 100 K. MoO3 leaves as fast as its vapour pressure in the model allows at 625 to 650 °C in rev-vdW-DF2; 350 to 375 °C in RPBE. That rate is an upper bound, and the pressure can be several powers of ten off, so any etching, onset or end of growth there is unsure. Up to 400 °C the film is etched as MoO3 in only some functionals (375 °C in RPBE), so that may be their error. At 375 °C that gas's vapour pressure is about 1e-15 Pa in rev-vdW-DF2, 1e-18 Pa in r²SCAN+rVV10, 1e-16 Pa in optB88-vdW and 1e-4 Pa in RPBE. Near or below the simulated amounts of O*, DFT's layers rebuild the face or react, so their saturation is unsure, and a real face may go on reacting.", "rev-vdW-DF2": 100.0, "r²SCAN+rVV10": 50.0, "optB88-vdW": 75.0, "RPBE": 0.0}, {"member": "Mo(321)", "note": "With shared crowding, 0 K. At 350 °C rev-vdW-DF2 favours solid C after MoCp(CO)2(NO), by 0.80 eV an atom; and MoO2 after O2, by 1.55 eV an atom. The model keeps such atoms on top, for another dose to remove, so a real film may be less pure, or that solid. With O2 or O3 alone, all 12 checked published processes of Co, Cu, Ni and W gave oxides, which can't grow in these cycles, so the growth of metallic Mo is probably false. In the model all sites are alike, and each fragment and top has the best place that was found, so on this face every site can act as the step's edge, and the terraces have no paths of their own. The precursor's carbon has no sink in the model's main runs, so any that stays shuts the face, and limits the growth by assumption. A lack of deposition by the precursor alone, or a window's upper end, is therefore no sign that it's stable. In the other limit, if its carbon can also become graphite with no barrier, which may be too easy, the precursor alone first goes on depositing at 525 °C in rev-vdW-DF2. Only bare C atoms and chains become graphite, so any other fragments can jam the face, and delay that by over 100 K. MoO3 leaves as fast as its vapour pressure in the model allows at 300 to 375 °C in RPBE. That rate is an upper bound, and the pressure can be several powers of ten off, so any etching, onset or end of growth there is unsure. At 250 °C in optB88-vdW, where no growth is given, Mo starts to deposit within 200 more cycles, though perhaps not as the pure film. A functional was run so long at one temperature at most, so growth may start late at others too. At 200 °C in rev-vdW-DF2; 275 °C in optB88-vdW the cycles don't settle, but swing, and their mean is given. Such swings need the model's uniform layer, and may not be real. Near or below the simulated amounts of C*, N* and O*, DFT's layers rebuild the face or react, so their saturation is unsure, and a real face may go on reacting.", "rev-vdW-DF2": 125.0, "r²SCAN+rVV10": 50.0, "optB88-vdW": 100.0, "RPBE": 100.0}], "agreement": {"margin": 25.0, "all methods but RPBE": {"on_each_member's_sign": {"agree": 2, "disagree": 0, "too_close_to_tell": 1}, "on_each_pair's_order": {"agree": 2, "disagree": 0, "too_close_to_tell": 1}}, "all methods": {"on_each_member's_sign": {"agree": 1, "disagree": 0, "too_close_to_tell": 2}, "on_each_pair's_order": {"agree": 1, "disagree": 0, "too_close_to_tell": 2}}, "r²SCAN+rVV10 against rev-vdW-DF2": {"on_each_member's_sign": {"agree": 2, "disagree": 0, "too_close_to_tell": 1}, "on_each_pair's_order": {"agree": 2, "disagree": 0, "too_close_to_tell": 1}, "mean_difference": -41.7, "mean_absolute_difference_as_percent_of_the_mean_size": 55.6, "mean_absolute_difference_in_changes_between_members_as_percent_of_their_mean_size": 60.0}, "optB88-vdW against rev-vdW-DF2": {"on_each_member's_sign": {"agree": 2, "disagree": 0, "too_close_to_tell": 1}, "on_each_pair's_order": {"agree": 2, "disagree": 0, "too_close_to_tell": 1}, "mean_difference": -16.7, "mean_absolute_difference_as_percent_of_the_mean_size": 22.2, "mean_absolute_difference_in_changes_between_members_as_percent_of_their_mean_size": 20.0}, "RPBE against rev-vdW-DF2": {"on_each_member's_sign": {"agree": 1, "disagree": 0, "too_close_to_tell": 2}, "on_each_pair's_order": {"agree": 1, "disagree": 0, "too_close_to_tell": 2}, "mean_difference": -41.7, "mean_absolute_difference_as_percent_of_the_mean_size": 55.6, "mean_absolute_difference_in_changes_between_members_as_percent_of_their_mean_size": 80.0}}}]}